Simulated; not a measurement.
{"series": "Pairs of an interstitial H with a defect on a site of O in θ-Al2O3, at the charge 0", "what_changes": "the partner", "about": "These values are gathered from the members' own records, and the series may have further members that aren't given here. A pair of members is compared in the methods that have both. The methods disagree on it if two put it in opposite orders, each by more than any stated margin, and it's otherwise too close to tell if one is within that margin. Signs are counted likewise. A percentage is null where the mean size is within the margin. Agreement between methods doesn't show that they're right.", "quantities": [{"quantity": "the relaxation volume, in Å³", "methods_and_checks": ["Plane-wave PAW DFT, from supercells' stresses, with each method on its own lattice. Against measurements, and as a share of their mean size, HSE06 missed the volumes of 12 dopants in Si, Ge, GaAs and diamond by 20% on average, the pressure shifts of 16 levels in Si, Ge, GaAs and InP by 19%, and the traceless dipoles of 6 defects in Si and diamond by 26%, with every clear sign right. Most of those levels' shifts are largely the band's own. No other host was checked, and so no oxide or nitride."], "members": [{"member": "F on a site of O", "HSE06": 5.9, "DD-r²SCAN": 5.7, "r²SCAN": 5.9}, {"member": "N on a site of O", "HSE06": 3.7, "DD-r²SCAN": 3.7, "r²SCAN": 3.8}], "agreement": {"margin": 0.7, "all methods": {"on_each_member's_sign": {"agree": 2, "disagree": 0}, "on_each_pair's_order": {"agree": 1, "disagree": 0}}, "DD-r²SCAN against HSE06": {"on_each_member's_sign": {"agree": 2, "disagree": 0}, "on_each_pair's_order": {"agree": 1, "disagree": 0}, "mean_difference": -0.1, "mean_absolute_difference_as_percent_of_the_mean_size": 2.1, "mean_absolute_difference_in_changes_between_members_as_percent_of_their_mean_size": 9.1}, "r²SCAN against HSE06": {"on_each_member's_sign": {"agree": 2, "disagree": 0}, "on_each_pair's_order": {"agree": 1, "disagree": 0}, "mean_difference": 0.05, "mean_absolute_difference_as_percent_of_the_mean_size": 1.0, "mean_absolute_difference_in_changes_between_members_as_percent_of_their_mean_size": 4.5}}}]}